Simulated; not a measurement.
{"formula": "CmAlH6", "space_group": "R-3m", "property": "effective masses", "method": {"name": "r²SCAN without spin–orbit coupling or phonons, as the bare bands' conductivity masses, averaged over each edge's carriers at 300 K", "program": "The DFT code and BoltzTraP2 26.3.1", "known_error": "We have no test on magnets or on f bands, whose masses depend strongly on the functional."}, "notes": ["A carrier's mass is the harmonic mean over directions.", "The distance to the next band is the least at one k-point, among the states within 0.1 eV of the edge.", "The moments are held in their order, which a real crystal may have lost at 300 K. Another order, even of nearly the same energy, can halve or double a heavy mass.", "In reality an actinide's 5f bands are much changed by spin–orbit coupling and by correlation, which are left out, so the figures for any edge that is made of them are only a rough guide.", "The remaining notes are on the crystal's structure and ground state.", "Nearly all the compounds of Cm from which the hull is built are copies of like elements' compounds, so a missing competing phase is likelier than usual.", "The gap in r²SCAN is typically 20 to 30% too narrow, by our tests.", "With spin–orbit coupling a gap in r²SCAN is usually too narrow, so it needn't be nearer the real one than the gap without.", "r²SCAN can choose the wrong magnetic order, or give one to a crystal that really has none."], "values": {"electron_mass_mₑ": 0.46, "electron_masses_by_direction_mₑ": {"in the ab plane": 0.33, "along c": 2.2}, "electron_density_of_states_mass_mₑ": 0.56, "effective_density_of_conduction_states_at_300_K_per_cm3": 1e+19, "distance_to_the_next_conduction_band_of_its_spin_eV": 0.47, "hole_mass_mₑ": 0.91, "hole_masses_by_direction_mₑ": {"in the ab plane": 0.68, "along c": 3.0}, "hole_density_of_states_mass_mₑ": 4.6, "effective_density_of_valence_states_at_300_K_per_cm3": 2.4e+20, "distance_to_the_next_valence_band_of_its_spin_eV": 0.06}, "structure": {"cell": {"a": 6.339, "c": 6.102}, "sites": [["Cm", "3a", 0, 0, 0], ["Al", "3b", 0, 0, 0.5], ["H", "18h", 0.1205, 0.8795, 0.6791]], "relaxed_in": "r²SCAN", "starting_structure": "a guess, made by putting other elements into another crystal's structure, with its cell estimated from like compounds, by learned potentials and a fit to DFT's volumes"}, "ground_state": {"method": "r²SCAN", "program": "dft", "energy_above_hull_meV_per_atom": 4, "magnetic_order": "antiferromagnetic"}, "notes_on_the_results": {"notes": ["The magnetic cell is twice as large as the crystal's primitive cell. That folds the bands, so the next band can be the same one, brought from another wavevector."]}, "run_times": {"this_property": ["r²SCAN single point with band energies, 7 runs (16 atoms, 7×7×7 k-mesh, spin-polarised): from 3 s (bands at 1 k-point) to 25 s (bands at 320 k-points) on 16 vCPUs, summing to 95 s.", "BoltzTraP2, band interpolation and Boltzmann transport (16 atoms, 10 bands, 629 irreducible k-points): 36 s on 4 vCPUs (Intel Xeon).", "Together these used 28 vCPU-minutes."]}}